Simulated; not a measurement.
{"formula": "Rb6LuS4", "space_group": "P6_3mc", "property": "Bader charges", "method": {"name": "r²SCAN+rVV10, with Bader's analysis of the density", "program": "our DFT code", "known_error": "In our tests on over 100 crystals, our DFT code's and VASP's mean charges of an element differed by 0.01 e in the median, and by about 0.3 e at most, in perchlorates, where our DFT code's match a calculation with all the electrons."}, "notes": ["Sites are numbered by element in the order of the structure's list, and are given only where an element's atoms differ by 0.05 e or more.", "A Bader charge is not an oxidation state: in a salt it's usually smaller, and in an alloy it also counts how the atoms share the space.", "Our own script averages the atoms' charges, and gives any maximum of the density on a bond between two like atoms of a non-metal or metalloid to those atoms.", "Electrons between the atoms, as in an electride, count as an atom's unless the density has a maximum there."], "caution": "The crystal's structure or ground state is in some doubt; see the notes after the results.", "structure": {"cell": {"a": 10.696, "c": 7.925}, "sites": [["Rb", "6c", 0.1334, 0.8666, 0], ["Rb", "6c", 0.4687, 0.5313, 0.3072], ["Lu", "2b", "1/3", "2/3", 0.7082], ["S", "2b", "1/3", "2/3", 0.0282], ["S", "6c", 0.2046, 0.7954, 0.6014]], "relaxed_in": "r²SCAN+rVV10", "starting_structure": "a guess, made by putting other elements into another crystal's structure, and relaxing or resizing it with learned potentials"}, "values": {"mean_charges_e": {"Rb": 0.72, "Lu": 1.82, "S": -1.48}, "charges_of_unlike_sites_e": {"Rb1": 0.67, "Rb2": 0.78}, "mean_basin_volumes_Å3": {"Rb": 32.7, "Lu": 16.0, "S": 42.3}, "electrons_outside_the_atoms_per_formula_unit": 0.25}, "ground_state": {"method": "r²SCAN+rVV10", "program": "our DFT code", "energy_above_hull_meV_per_atom": 10, "magnetic_order": "none"}, "notes_on_the_results": {"notes": ["The density has maxima away from the nuclei, whose 0.25 electrons per formula unit belong to no atom.", "The basins leave out 3% of the cell, where the density is under 0.001 electrons per bohr³ or belongs to no atom.", "The remaining notes are on the crystal's structure and ground state.", "The ground state's bands, in r²SCAN+rVV10, touch or overlap only slightly, and that functional can close a real gap."]}, "run_times": {"this_property": ["Our DFT code, r²SCAN+rVV10 single point with Bader charges (22 atoms, 175 k-points): 60 s on 16 vCPUs (Intel Xeon)."]}}